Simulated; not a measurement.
{"film": "amorphous In–Sn oxide (In:Sn = 9:1)", "defect": "an oxygen vacancy", "series": "Oxygen vacancies in amorphous In–Sn oxide (In:Sn = 9:1), from site to site", "method": "Plane-wave PAW DFT in our DFT code, at the one k-point (¼, ¼, ¼) and at the film's own fixed lattice. r²SCAN found the structures, with the middle of a smooth cutoff at 330 eV in the searches and then at 540 eV. HSE06, DD-PBE0 and HISS are single points at those structures, at 510 eV. DD-PBE0 has 1/ε∞ = 0.242 of exact exchange, by the film's calculated ε∞, and HISS is a double range-separated hybrid. An even number of electrons was relaxed without spin, and then tested for a lower magnetic state in r²SCAN, but in the hybrids only at saddles with a narrow gap. \"HSE06, relaxed\" is no single point, but has each structure converged again in HSE06. At each charge DFT relaxed starting structures about the site, and for a full shell that stayed there a learned potential proposed more. The lowest form at the site was taken, which needn't be the lowest in the cell. Where hops were searched, it then settled, step by step, into any lower minimum that it reaches with its electrons kept, either over less than 0.2 eV or, if that minimum is no hop away, by a way no higher than its lowest hop. Values are for the settled form unless they say otherwise. A vacancy lies at that O site of the perfect film which is left over when all O are matched to those by the least movement, so it can move while trapped electrons stay on some of the same metals. An ionised one often settles at another site, and its main level then includes that move. Annealing, which wasn't done, would let an ionised one find lower sites and the glass close up further about it, and so raise its levels. Where no other start held two electrons, some moved metals or an O by 1 to 3 Å to make room for them, and how fast such a form arises is unknown. A hop moves an O or H by over 1.5 Å to another site, or changes what an H is bonded to. It keeps any trapped electrons at every minimum and saddle on its way, and in r²SCAN has a barrier back of at least 0.15 eV. Its barrier is r²SCAN's highest saddle over the start, with no zero-point energy or correction for images. Where it has several, those within 0.1 eV of that one were tested too, and some lower ones, as where its prefactor is large. Its rate adds the waiting time over any of them that lengthens the wait by a quarter or more in some method. An untested one may still be the slowest. A rate is along that one way, and counts no time in any minimum but the start. A hop's end may fall further. A single hop may be undone, so these aren't the activation energies of diffusion. Climbing-image nudged elastic bands (NEBs) ran towards the likeliest neighbouring minima. A saddle was sought at each hump, and any that converged was relaxed down both sides, until saddles, or NEBs with no hump, joined the two ends, or a few rounds had run. The lowest hops found are given, with each sort of end in turn. Rates are from harmonic transition-state theory with quantum modes and no thermal expansion, times Skodje and Truhlar's tunnelling factor for a parabolic barrier. A prefactor is one saddle's rate divided by exp(−barrier/kT), so it includes the zero-point energy, which the barrier leaves out. Every method's rate has r²SCAN's prefactor, in which any other mode within 15 cm⁻¹ of zero counts as 15. The modes are the whole cell's, at the lower cutoff. Structures and charges are r²SCAN's. A metal counts as bonded to O and to H within 2.65 and 2.45 Å for In and 2.6 and 2.35 Å for Sn. A bond to O is broken or made if it passes that by 0.15 Å on both sides. Coordinates are in Å from the O, the vacant site, the H or the middle of two H.", "film's_making": "The film is modelled by 6 cubic and periodic cells of 153 atoms, with no surface and no hydrogen of their own. They're fully oxidised (In at +3, Sn at +4), so no cation dopes them, and they have no carriers. A learned potential cooled each from a melt, at 30 K/ps from 1,900 to 700 K, at no pressure. Its cations began mixed at random, and cells so small can't show whether they would separate. 6 more of this film's cells were dropped for beginning to crystallise. r²SCAN relaxed the cells to zero pressure, though a cube keeps a shear stress, mostly of 1 to 2 GPa, and aged them: it put a vacancy (neutral, and +2) or a proton at each O, or a hydride beside each metal atom, relaxed, undid that and relaxed again, and kept forms that were over 0.04 eV lower with no O–O or metal–metal bond. A wider search can still find lower ones. A sputtered or ALD film isn't made so, and its structure may differ.", "known_errors": "A random sample of defects was repeated, across some tens of amorphous oxides of In or Sn with various other cations. At the same structures, 55 r²SCAN barriers differed in VASP by 0.04 eV (root mean square; 5% of their mean). Against the RPA at the same structures, 227 barriers differed by 14% of their mean in r²SCAN, 8% in HSE06, 7% in DD-PBE0 and 18% in HISS (root mean squares). On average r²SCAN's were 7% lower, and HISS's 7% higher. The following tests are of the same methods in amorphous In–Ga–Zn oxides, and not in this film. At 34 sites r²SCAN's search was repeated with twice the effort and another seed. Of their 50 lowest barriers, 37 stayed within 0.05 eV. The rest moved by a median of 24%, and three several-fold, mostly as the defect began in another form. At the full cutoff and with opposite finite differences, 12 hops' r²SCAN prefactors moved by 0.08 of a decade (root mean square; 20%), but the harmonic approximation itself wasn't tested. Converged again in cells eight times as large, in r²SCAN at the lower cutoff, 61 barriers moved by 0.10 eV (root mean square; 12% of their mean), and most where the defect rearranges the film widely. Nine more had saddles whose filled level lay over r²SCAN's conduction edge or within 0.3 eV of it, and at least four of those ionised. Even with their electrons kept at the defect, the nine fell by 25% on average (17% in HSE06 at those structures), and two by over 75%. ", "lab_check": "Nothing that this method gives for defects in this film has been checked against measurements. Against six measured amorphous oxides with Sn or Mg, HSE06's gaps were on average 31% too narrow, and HISS's and DD-PBE0's 12 and 15% off (root mean squares). What follows is of the same method in oxides of In, Ga and Zn alone. We found no measured barrier or rate that is known to be this defect's, so these values are unchecked. Models of films' anneals and transistors' drift that were built on like calculations have missed their tests against measurements.", "cell": {"atoms": "In54 Sn6 O93", "side_Å": 12.64, "film's_density_g/cm³": 6.94}, "site": "cell 6, site 117 (In3Sn), an O that was chosen at random, apart from its cell's others", "charges": [{"charge": "+2", "start": {"vacant_O_site_in_the_perfect_film,_which_isn't_the_chosen_one": {"its_metals_(and_how_many_O_each_has)": "In at 2.16 Å (6 O), In at 2.20 Å (6 O), In at 2.23 Å (6 O), In at 2.24 Å (6 O)", "Bader_charge_e": -1.31, "electron's_potential_energy_over_the_mean_at_O_eV": 0.5}}, "search": "23 relaxations at neighbouring places, 73 NEBs and 80 saddles", "hops": [{"hop": "the vacancy moves", "saddles_on_the_way": 5, "at_the_highest": "a rearrangement on the way", "film's_change": {"furthest_move": "O by 1.71 Å", "move_over_0.5_Å": "6 O and 3 In", "bonds_broken": "5 In–O", "bonds_made": "5 In–O"}, "saddle": {"its_unstable_mode_moves_most": "In", "moving_O's_metals": "In at 2.08 Å (6 O), In at 2.16 Å (5 O), In at 2.20 Å (8 O)", "atoms_within_3.5_Å_of_the_moving_O_xyz": "O 0.00 0.00 0.00; In 1.30 -1.39 0.86; In -0.31 1.11 1.82; In 1.15 0.56 -1.79; O -1.07 0.26 -2.34; In -2.44 -0.65 -1.02; O 2.66 -0.77 -0.71; O 1.81 0.75 2.18; O -2.26 0.37 1.88; O -0.04 -1.67 2.47; O -0.86 2.79 0.63; In -1.77 2.26 -1.53; O 0.85 -1.77 -2.65; O 0.77 -3.40 -0.11; O 0.24 2.92 -1.89", "imaginary_wavenumber_cm⁻¹": 63}, "end": {"metals_about_the_emptied_site": "In4"}, "end_over_the_start_eV": {"r²SCAN": 0.24, "HSE06": 0.24, "DD-PBE0": 0.23, "HISS": 0.28}, "barrier_eV": {"r²SCAN": 0.39, "HSE06": 0.37, "DD-PBE0": 0.37, "HISS": 0.41}, "barrier's_range_across_methods": {"eV": 0.04, "percent_of_their_mean": 10}, "zero-point_change_eV": 0.01, "other_saddles_that_slow_it": [{"over_r²SCAN's_highest_eV": {"r²SCAN": -0.01, "HSE06": -0.1, "DD-PBE0": -0.09, "HISS": -0.19}, "imaginary_wavenumber_cm⁻¹": 63, "zero-point_change_eV": 0.03, "prefactor_THz": {"100 °C": 1.3, "250 °C": 1.5, "400 °C": 1.6}}], "rates": {"100 °C": {"prefactor_THz": 1.6, "log10_of_the_rate_per_second": {"r²SCAN": 6.7, "HSE06": 7.1, "DD-PBE0": 7.1, "HISS": 6.6}, "range_in_decades": 0.5}, "250 °C": {"prefactor_THz": 1.6, "log10_of_the_rate_per_second": {"r²SCAN": 8.2, "HSE06": 8.6, "DD-PBE0": 8.6, "HISS": 8.2}, "range_in_decades": 0.4}, "400 °C": {"prefactor_THz": 1.7, "log10_of_the_rate_per_second": {"r²SCAN": 9.0, "HSE06": 9.4, "DD-PBE0": 9.3, "HISS": 9.1}, "range_in_decades": 0.3}}, "notes": ["Its rates count the other saddle given too, while the barrier and the prefactor beside them are those of r²SCAN's highest alone. A height over it is from single points at both saddles, as the search left them, with spin tested only at a narrow gap."]}, {"hop": "the vacancy moves", "saddles_on_the_way": 5, "film's_change": {"furthest_move": "O by 2.51 Å", "move_over_0.5_Å": "8 O and 4 In", "bonds_broken": "8 In–O", "bonds_made": "10 In–O"}, "saddle": {"its_unstable_mode_moves_most": "O", "moving_O's_metals": "In at 2.07 Å (5 O), In at 2.12 Å (5 O), In at 2.59 Å (6 O)", "atoms_within_3.5_Å_of_the_moving_O_xyz": "O 0.00 0.00 0.00; In -0.71 0.03 1.94; In 1.72 0.88 -0.86; In -1.98 -1.49 -0.78; O -0.89 -2.25 0.94; In 1.22 -2.45 0.34; O 2.16 -1.14 -1.28; In -1.26 0.93 -2.50; O -2.72 0.16 1.45; O 1.19 2.84 -0.40; O 0.78 0.93 -2.87; O -2.88 0.27 -1.39; O -1.02 -1.26 -2.79; O 2.30 1.62 2.02", "imaginary_wavenumber_cm⁻¹": 86}, "end": {"metals_about_the_emptied_site": "In3"}, "end_over_the_start_eV": {"r²SCAN": 0.21, "HSE06": 0.17, "DD-PBE0": 0.18, "HISS": 0.17}, "barrier_eV": {"r²SCAN": 0.71, "HSE06": 0.7, "DD-PBE0": 0.7, "HISS": 0.76}, "barrier's_range_across_methods": {"eV": 0.06, "percent_of_their_mean": 9}, "zero-point_change_eV": 0.0, "other_saddles_that_slow_it": [{"over_r²SCAN's_highest_eV": {"r²SCAN": -0.05, "HSE06": 0.06, "DD-PBE0": 0.06, "HISS": 0.18}, "imaginary_wavenumber_cm⁻¹": 90, "zero-point_change_eV": -0.04, "prefactor_THz": {"100 °C": 44.0, "250 °C": 38.0, "400 °C": 35.0}}], "rates": {"100 °C": {"prefactor_THz": 9.1, "log10_of_the_rate_per_second": {"r²SCAN": 3.4, "HSE06": 3.1, "DD-PBE0": 3.2, "HISS": 0.9}, "range_in_decades": 2.4}, "250 °C": {"prefactor_THz": 9.4, "log10_of_the_rate_per_second": {"r²SCAN": 6.1, "HSE06": 6.0, "DD-PBE0": 6.0, "HISS": 4.5}, "range_in_decades": 1.6}, "400 °C": {"prefactor_THz": 9.5, "log10_of_the_rate_per_second": {"r²SCAN": 7.6, "HSE06": 7.5, "DD-PBE0": 7.5, "HISS": 6.4}, "range_in_decades": 1.2}}, "notes": ["Its rates count the other saddle given too, while the barrier and the prefactor beside them are those of r²SCAN's highest alone. A height over it is from single points at both saddles, as the search left them, with spin tested only at a narrow gap."]}, {"hop": "the vacancy moves", "saddles_on_the_way": 4, "film's_change": {"furthest_move": "O by 2.49 Å", "move_over_0.5_Å": "11 O and 5 In", "bonds_broken": "9 In–O", "bonds_made": "14 In–O"}, "saddle": {"its_unstable_mode_moves_most": "O", "moving_O's_metals": "In at 2.07 Å (5 O), In at 2.25 Å (6 O), In at 2.35 Å (6 O)", "atoms_within_3.5_Å_of_the_moving_O_xyz": "O 0.00 0.00 0.00; In -0.79 0.53 -1.84; In 1.28 -1.67 0.80; In -1.92 -1.23 0.58; O -0.34 -1.09 2.11; In -0.38 1.20 2.44; O 0.53 -0.74 -2.92; O -2.37 1.64 -1.06; O -1.50 -2.55 -1.13; O 3.11 -0.81 0.11; O -2.50 0.47 1.99; O 1.64 -2.67 -1.08; In 3.08 1.33 -0.24; O -1.20 2.89 1.51", "imaginary_wavenumber_cm⁻¹": 71}, "end": {"metals_about_the_emptied_site": "In4"}, "end_over_the_start_eV": {"r²SCAN": -0.13, "HSE06": -0.15, "DD-PBE0": -0.14, "HISS": -0.15}, "barrier_eV": {"r²SCAN": 0.86, "HSE06": 0.92, "DD-PBE0": 0.92, "HISS": 1.01}, "barrier's_range_across_methods": {"eV": 0.15, "percent_of_their_mean": 16}, "zero-point_change_eV": -0.01, "other_saddles_that_slow_it": [{"over_r²SCAN's_highest_eV": {"r²SCAN": -0.02, "HSE06": -0.07, "DD-PBE0": -0.07, "HISS": -0.11}, "imaginary_wavenumber_cm⁻¹": 83, "zero-point_change_eV": 0.0, "prefactor_THz": {"100 °C": 2.3, "250 °C": 2.3, "400 °C": 2.3}}], "rates": {"100 °C": {"prefactor_THz": 3.3, "log10_of_the_rate_per_second": {"r²SCAN": 0.7, "HSE06": 0.0, "DD-PBE0": 0.0, "HISS": -1.1}, "range_in_decades": 1.8}, "250 °C": {"prefactor_THz": 3.2, "log10_of_the_rate_per_second": {"r²SCAN": 4.0, "HSE06": 3.5, "DD-PBE0": 3.5, "HISS": 2.7}, "range_in_decades": 1.2}, "400 °C": {"prefactor_THz": 3.2, "log10_of_the_rate_per_second": {"r²SCAN": 5.8, "HSE06": 5.5, "DD-PBE0": 5.5, "HISS": 4.9}, "range_in_decades": 0.9}}, "notes": ["Its rates count the other saddle given too, while the barrier and the prefactor beside them are those of r²SCAN's highest alone. A height over it is from single points at both saddles, as the search left them, with spin tested only at a narrow gap."]}], "notes": ["At the start, relaxing in HSE06 led to another structure, with a move of 0.6 Å, so that has no value."]}, {"charge": "0", "start": {"vacant_O_site_in_the_perfect_film,_which_isn't_the_chosen_one": {"its_metals_(and_how_many_O_each_has)": "Sn at 2.02 Å (6 O), In at 2.15 Å (6 O), In at 2.19 Å (6 O), In at 2.30 Å (5 O)", "Bader_charge_e": -1.28, "electron's_potential_energy_over_the_mean_at_O_eV": -0.54}, "trapped_electrons": {"of_the_highest_filled_level": "Sn with 3 O has 27% (and gains 1.03 e)"}}, "search": "21 relaxations at neighbouring places, 12 NEBs and 11 saddles", "ionising": "It can give electrons to the conduction band. In r²SCAN the lowest such way found has its top 0.36 eV over the start. That is only an upper bound, and has no rate, since the band lies well over its true edge at this k-point. That way is lower than any hop that was found at this charge, so in r²SCAN it would probably ionise first.", "hops": [{"hop": "the vacancy moves", "saddles_on_the_way": 1, "film's_change": {"furthest_move": "O by 3.18 Å", "move_over_0.5_Å": "4 O and 2 In", "bonds_broken": "10 In–O", "bonds_made": "8 In–O and 2 Sn–O"}, "saddle": {"its_unstable_mode_moves_most": "O", "moving_O's_metals": "Sn at 2.07 Å (5 O), In at 2.25 Å (5 O), In at 2.33 Å (4 O), In at 2.59 Å (4 O)", "atoms_within_3.5_Å_of_the_moving_O_xyz": "O 0.00 0.00 0.00; Sn 0.25 -1.33 -1.57; In 1.01 0.58 1.92; In -1.75 1.54 0.05; In -1.87 -1.01 1.48; O -1.77 -1.45 -1.63; O -0.82 2.28 -1.79; O 1.96 2.15 0.79; O 2.34 -1.00 1.70; In 1.21 2.65 -1.29; O 0.61 -3.17 -0.84", "imaginary_wavenumber_cm⁻¹": 168}, "end": {"trapped_electrons": {"of_the_highest_filled_level": "In with 3 O has 12% (and gains 0.55 e), In with 4 O has 11% (and gains 0.52 e)", "closest_of_those_metals": "In–In at 2.79 Å, against 3.23 in the perfect film"}, "metals_about_the_emptied_site": "In3"}, "end_over_the_start_eV": {"r²SCAN": -0.09, "HSE06": -0.06, "DD-PBE0": -0.06, "HISS": -0.19, "HSE06, relaxed": -0.07}, "barrier_eV": {"r²SCAN": 1.35, "HSE06": 1.56, "DD-PBE0": 1.58, "HISS": 1.9, "HSE06, relaxed": 1.57}, "barrier's_range_across_methods": {"eV": 0.55, "percent_of_their_mean": 35}, "zero-point_change_eV": -0.07, "rates": {"100 °C": {"prefactor_THz": 650.0, "log10_of_the_rate_per_second": {"DD-PBE0": -6.6, "HISS": -10.9}, "range_in_decades": 4.3}, "250 °C": {"prefactor_THz": 540.0, "log10_of_the_rate_per_second": {"DD-PBE0": -0.5, "HISS": -3.6}, "range_in_decades": 3.0}, "400 °C": {"prefactor_THz": 500.0, "log10_of_the_rate_per_second": {"DD-PBE0": 2.8, "HISS": 0.5}, "range_in_decades": 2.4}}, "notes": ["At the saddle, in r²SCAN, HSE06 and relaxed HSE06, the highest filled level lies over the conduction edge or within 0.3 eV of it, so in a larger cell the band may take its electrons."]}], "notes": ["The search went on past any minimum in which its electrons stayed on the same two metals, or in the same lone pair of a Sn, Sb or Ge, and counted that as its own site."]}], "note_on_the_runs": "A run of rough relaxations has up to four, with the time of all and the steps of the longest.", "run_times": ["rough r²SCAN relaxations of a search, in our DFT code, 17 runs (152 atoms): 108 to 2,011 s each on 4 vCPUs (AMD EPYC, Intel Xeon).", "rough r²SCAN bands, with their saddles and descents, in our DFT code, 85 runs (152 atoms): 201 to 4,913 s each on 4 vCPUs (AMD EPYC, Intel Xeon).", "r²SCAN saddle search and single point, in our DFT code, 5 runs (152 atoms): 182 to 632 s each on 8 vCPUs (AMD EPYC, Intel Xeon).", "single points in HSE06, DD-PBE0, HISS, with the search for lower states, in our DFT code, 8 runs (152 atoms): 37 to 124 s each on one H100.", "HSE06 saddle search and single point, in our DFT code, 4 runs (152 atoms): 31 to 40 s each on one H100.", "r²SCAN relaxation and single point, in our DFT code, 5 runs (152 atoms): 139 to 539 s each on 8 vCPUs (AMD EPYC, Intel Xeon).", "HSE06 relaxation and single point, in our DFT code, 4 runs (152 atoms): 20 to 26 s each on one H100.", "the whole cell's rough r²SCAN force constants, by finite differences, in our DFT code, 10 runs (152 atoms): 134 to 171 s each on one H100.", "single points in r²SCAN, HSE06, DD-PBE0, HISS, with the search for lower states, in our DFT code, 7 runs (152 atoms): 37 to 64 s each on one H100."]}